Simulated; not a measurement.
{"series": "Reactions with AlCl3 in the gas: exchange of ligands, by its Al–Cl, at a precursor's I", "what_changes": "the precursor, which may be a fragment of one or the product of its earlier exchanges, and may never have been made", "about": "These values are gathered from the members' own records, and the series may have further members that aren't given here. A pair of members is compared in the methods that have both. The methods disagree on it if two put it in opposite orders, each by more than any stated margin, and it's otherwise too close to tell if one is within that margin. Signs are counted likewise. A percentage is null where the mean size is within the margin. Agreement between methods doesn't show that they're right.", "quantities": [{"quantity": "the reaction's enthalpy at 298 K, in kJ/mol", "methods_and_checks": ["Single points in def2-TZVPD in PySCF, on ωB97X-D3(BJ) structures (or in a few cases ωB97X-V's) that the learned potential OrbMol-v2 proposed, with harmonic thermal terms. Each is one reaction of free molecules in the gas, which was listed by rule, and the pair may react faster in another way. Against measurements on small molecules, ωB97M-V missed three of our five marks. Its reaction enthalpies are off by 7 kJ/mol on average (8%) in 27 cases with no transition metal, which passed, and by 20 (24%) in 14 with one, which missed. Its 16 rates of abstraction are off threefold on average, which passed. Its 12 other rates are off twentyfold, and their changes between like cases by 106%, which missed. The worst are its only two of transition metals: Ti(NMe2)4 with NH3 is ten million times too slow, for no known reason, and Fe(CO)4 with H2, which changes spin, 20,000 times too fast. Its 20 activation energies are off by 7 kJ/mol (42%), which missed. In that order CCSD(T), which lacks that Ti case, is off by 6%, 16%, elevenfold, eightfold and 21%. Four more cases have no calculated rate. Nearly all the rates are of silanes and germanes, and none is of Mo, W, Ru, Rh or Ir, nor of an exchange between centres, a silylation, an addition to an oxo or a transfer of O."], "members": [{"member": "CuI + AlCl3 → CuCl + AlCl2I", "note": "Its own record has doubts.", "ωB97M-V": 54.5, "PW6B95-D3(BJ)": 55.8, "PBE0-D3(BJ)": 53.7, "r²SCAN-D4": 55.1}, {"member": "HfI4 + AlCl3 → HfClI3 + AlCl2I", "ωB97M-V": -5.0, "PW6B95-D3(BJ)": -2.1, "PBE0-D3(BJ)": -4.3, "r²SCAN-D4": -4.4}, {"member": "MoI4 + AlCl3 → MoClI3 + AlCl2I (MoI4 as a triplet) (MoClI3 as a triplet)", "ωB97M-V": 17.0, "PW6B95-D3(BJ)": 22.2, "PBE0-D3(BJ)": 19.0, "r²SCAN-D4": 19.6}, {"member": "MoO2I2 + AlCl3 → MoO2ClI + AlCl2I", "ωB97M-V": 11.5, "PW6B95-D3(BJ)": 14.3, "PBE0-D3(BJ)": 11.7, "r²SCAN-D4": 12.6}, {"member": "NbI5 + AlCl3 → NbClI4 + AlCl2I", "ωB97M-V": -0.5, "PW6B95-D3(BJ)": 7.2, "PBE0-D3(BJ)": 3.4, "r²SCAN-D4": 0.2}, {"member": "TaI5 + AlCl3 → TaClI4 + AlCl2I", "ωB97M-V": -7.3, "PW6B95-D3(BJ)": -0.4, "PBE0-D3(BJ)": -3.8, "r²SCAN-D4": -6.8}, {"member": "TiI4 + AlCl3 → TiClI3 + AlCl2I", "note": "Its own record has doubts.", "ωB97M-V": -0.5, "PBE0-D3(BJ)": 1.2, "r²SCAN-D4": 2.2}], "agreement": {"margin": 4.0, "all methods": {"on_each_member's_sign": {"agree": 3, "disagree": 0, "too_close_to_tell": 4}, "on_each_pair's_order": {"agree": 19, "disagree": 0, "too_close_to_tell": 2}}, "PBE0-D3(BJ) against ωB97M-V": {"on_each_member's_sign": {"agree": 4, "disagree": 0, "too_close_to_tell": 3}, "on_each_pair's_order": {"agree": 19, "disagree": 0, "too_close_to_tell": 2}, "mean_difference": 1.6, "mean_absolute_difference_as_percent_of_the_mean_size": 13.3, "mean_absolute_difference_in_changes_between_members_as_percent_of_their_mean_size": 9.1}, "r²SCAN-D4 against ωB97M-V": {"on_each_member's_sign": {"agree": 5, "disagree": 0, "too_close_to_tell": 2}, "on_each_pair's_order": {"agree": 19, "disagree": 0, "too_close_to_tell": 2}, "mean_difference": 1.26, "mean_absolute_difference_as_percent_of_the_mean_size": 9.1, "mean_absolute_difference_in_changes_between_members_as_percent_of_their_mean_size": 4.6}, "PW6B95-D3(BJ) against ωB97M-V": {"on_each_member's_sign": {"agree": 3, "disagree": 0, "too_close_to_tell": 3}, "on_each_pair's_order": {"agree": 14, "disagree": 0, "too_close_to_tell": 1}, "mean_difference": 4.47, "mean_absolute_difference_as_percent_of_the_mean_size": 28.0, "mean_absolute_difference_in_changes_between_members_as_percent_of_their_mean_size": 12.0}}}]}